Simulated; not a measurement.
{"title": "Ordered monolayers of R–CH=CH₂ (R = octyl) on Ge(111), with one H on each top Ge atom", "method": "Plane-wave PAW DFT in VASP 6.6.1, at 0 K with no vibrations. rev-vdW-DF2 relaxed the structures, and r²SCAN+rVV10, optB88-vdW and BEEF-vdW are single points on those. The three vdW-DFs use VASP's recommended PAW datasets at 500 eV, and r²SCAN+rVV10 harder ones at 600 eV. The single points have real-space projectors, a dipole correction and on a metal a finer mesh of k-points than the relaxations. Smearing is Gaussian, of 0.15 eV on a metal and otherwise 0.03, and energies are extrapolated to none. At each density, rigid molecules with extended chains were packed from random starts, the learned potential PET-MAD-S with D3 relaxed and varied the best of those, and DFT relaxed the lowest few. The free molecule is the lowest of up to four conformers, with its chain extended.", "known_errors": "This kind of calculation missed our marks against measured monolayers, each of which was compared at its measured density, or else at the one with the lowest energy per molecule. For 33 layers the change of work function was off by 0.5 to 0.6 eV (69 to 87%, by the functional), mostly too negative, which is about as poor as guessing one value. Only 8 of those were measured from a clean face, and there rev-vdW-DF2 was off by 0.4 eV (56%). The tilts of 22 were off by 23° (109%), mostly too large. The thicknesses of 13 were off by 18%, and the densities of 18 by 19%, both mostly too small. The energies are unchecked. A second, harder search of 55 random layers found a packing over 0.1 eV lower for 3 of them, by up to 0.3 eV (16%). It moved their changes of work function, which depend strongly on the packing, by about 0.14 eV (12%) on average, and by up to 1.6 eV. Finer k-points moved 16 layers' energies by at most 0.02 eV (0.3% on average). The layer is a perfect crystal with at most three molecules in its cell, on a flat face. So small a cell can space the heads unevenly, which overstates a layer's crowding. A real layer has disordered chains, domains and pinholes, and may rebuild the face, as thiolates do on Cu, Ag and Au by binding adatoms. The search started from the stated form of the head, with acidic protons free to move, so another form may be lower. No barrier to forming the layer, or to its falling apart, was calculated. The energies leave out the entropy that a gas loses on binding, and any solvent, so they don't by themselves say which density forms. ", "face": {"name": "Ge(111), with one H on each top Ge atom", "made": "The slab was cut from the bulk crystal, with 3 bilayers and an H-capped back. The lowest bilayer and its H are held. It keeps the lattice constants of r²SCAN+rVV10, and was relaxed again in each layer's own cell."}, "molecule": {"formula": "C₁₀H₂₀", "smiles": "C=CCCCCCCCC", "R": "octyl"}, "equation": "Ge–H* + R–CH=CH₂ → Ge–CH₂CH₂R*", "notation": "* marks what is on the face, and a negative energy is downhill from the clean face and the gas. A tilt is from the face's normal, and the thickness runs from the clean face's highest atom to each molecule's highest, both other than H, and is averaged over the cell's molecules. The change of work function is that of the vacuum level over the face, against that under the slab. It leaves out band bending.", "layers": [{"molecules_per_nm²": 4.81, "area_per_molecule_Å²": 20.8, "molecules_in_the_cell": 2, "k_points": "2×4", "energy_of_the_equation_per_molecule_eV": {"rev-vdW-DF2": -1.95, "r²SCAN+rVV10": -2.07, "optB88-vdW": -2.26, "BEEF-vdW": -1.56}, "energy_per_area_in_rev-vdW-DF2_eV_per_nm²": -9.4, "change_of_work_function_eV": {"rev-vdW-DF2": -0.88, "r²SCAN+rVV10": -0.87, "optB88-vdW": -0.89, "BEEF-vdW": -0.89}, "tilt_of_each_tail_degrees": [35, 35], "thickness_Å": 11.4, "gauche_bonds_within_the_cell's_tails": 0, "each_molecule's_bonds_to_the_face_Å": ["C–Ge 2.01", "C–Ge 2.01"], "packings_relaxed_with_the_potential": 80, "DFT's_other_packings_above_it_eV_per_molecule": [0.02, 0.06]}, {"molecules_per_nm²": 3.61, "area_per_molecule_Å²": 27.7, "molecules_in_the_cell": 1, "k_points": "3×4", "energy_of_the_equation_per_molecule_eV": {"rev-vdW-DF2": -1.92, "r²SCAN+rVV10": -2.04, "optB88-vdW": -2.22, "BEEF-vdW": -1.58}, "energy_per_area_in_rev-vdW-DF2_eV_per_nm²": -6.9, "change_of_work_function_eV": {"rev-vdW-DF2": -0.71, "r²SCAN+rVV10": -0.71, "optB88-vdW": -0.72, "BEEF-vdW": -0.72}, "tilt_of_each_tail_degrees": [52], "thickness_Å": 9.2, "gauche_bonds_within_the_cell's_tails": 0, "each_molecule's_bonds_to_the_face_Å": ["C–Ge 2.01"], "packings_relaxed_with_the_potential": 80, "DFT's_other_packings_above_it_eV_per_molecule": [0.04, 0.11]}], "between_the_densities": {"molecules_per_nm²_with_the_lowest_energy_per_molecule": {"rev-vdW-DF2": 4.81, "r²SCAN+rVV10": 4.81, "optB88-vdW": 4.81, "BEEF-vdW": 3.61}, "one_density_is_within_0.05_eV_of_the_lowest_in_every_method": true, "energy_of_each_added_molecule_eV": {"from 3.61 to 4.81 per nm²": {"rev-vdW-DF2": -2.0, "r²SCAN+rVV10": -2.2, "optB88-vdW": -2.4, "BEEF-vdW": -1.5}}, "note": "An added molecule's energy is a small difference between two layers, which magnifies their errors several times."}, "structure_of_one_layer": {"molecules_per_nm²": 3.61, "cell_Å": [[-0.0, 6.928, 0.0], [-4.0, 0.0, 0.0], [0.0, 0.0, 42.0]], "atoms_Å": ["Ge 0.00 0.00 2.54 held", "H 0.00 0.00 1.00 held", "Ge 0.00 2.31 3.36 held", "Ge -4.00 2.31 5.81", "Ge -2.00 1.14 6.63", "Ge -2.00 1.14 9.07", "Ge -4.00 6.92 9.88", "H -3.99 7.05 11.44", "Ge -2.00 3.46 2.54 held", "H -2.00 3.46 1.00 held", "Ge -2.00 5.77 3.36 held", "Ge -2.00 5.76 5.83", "Ge -4.00 4.60 6.69", "Ge -3.99 4.57 9.17", "Ge -1.99 3.40 9.99", "C -2.06 3.37 11.99", "C -1.75 4.76 12.53", "C -2.12 5.02 14.00", "C -2.07 6.51 14.32", "C -2.50 6.88 15.74", "C -2.65 8.39 15.94", "C -3.08 8.77 17.35", "C -3.31 10.28 17.53", "C -3.76 10.66 18.94", "C -4.02 12.16 19.10", "H -1.36 2.60 12.37", "H -3.08 3.04 12.26", "H -0.68 4.99 12.38", "H -2.29 5.51 11.93", "H -1.44 4.45 14.67", "H -3.14 4.63 14.20", "H -1.05 6.90 14.13", "H -2.72 7.04 13.60", "H -1.77 6.47 16.47", "H -3.46 6.38 15.97", "H -3.38 8.77 15.21", "H -1.69 8.89 15.70", "H -2.33 8.43 18.08", "H -4.02 8.23 17.61", "H -4.07 10.62 16.80", "H -2.38 10.82 17.28", "H -4.67 10.09 19.19", "H -2.99 10.34 19.67", "H -4.38 12.40 20.11", "H -4.79 12.50 18.38", "H -3.11 12.75 18.91"]}, "run_times": ["rev-vdW-DF2 relaxation of a molecule in VASP, with the learned potential PET-MAD-S choosing the steps, 2 runs (30 atoms): 286 to 336 s each on 32 vCPUs (AMD EPYC).", "single points of a molecule in VASP, in rev-vdW-DF2, optB88-vdW, BEEF-vdW (30 atoms): 298 s on 32 vCPUs (AMD EPYC).", "single points of a molecule in VASP, in r²SCAN+rVV10 (30 atoms): 506 s on 32 vCPUs (AMD EPYC).", "search over packings with the learned potential PET-MAD-S and D3 (84 atoms): 490 s on 32 vCPUs (Intel Xeon).", "rev-vdW-DF2 relaxation in VASP, with the learned potential PET-MAD-S choosing the steps, 3 runs (84 atoms): 795 to 914 s each on 32 vCPUs (AMD EPYC, Intel Xeon).", "rev-vdW-DF2 relaxation in VASP, with the learned potential PET-MAD-S choosing the steps, 7 runs (16 to 46 atoms): 328 to 737 s each on 16 vCPUs (AMD EPYC, Intel Xeon).", "single points in VASP, in rev-vdW-DF2, optB88-vdW, BEEF-vdW (84 atoms): 1,488 s on 32 vCPUs (AMD EPYC).", "single points in VASP, in r²SCAN+rVV10, 4 runs (16 to 84 atoms): 318 to 1,119 s each on 32 vCPUs (AMD EPYC).", "single points in VASP, in rev-vdW-DF2, with spin (84 atoms): 565 s on 32 vCPUs (AMD EPYC).", "single points in VASP, in rev-vdW-DF2, optB88-vdW, BEEF-vdW, 3 runs (16 to 46 atoms): 782 to 1,658 s each on 16 vCPUs (AMD EPYC, Intel Xeon).", "search over packings with the learned potential PET-MAD-S and D3 (46 atoms): 194 s on 16 vCPUs (AMD EPYC).", "single points in VASP, in rev-vdW-DF2, with spin (46 atoms): 427 s on 16 vCPUs (AMD EPYC)."]}